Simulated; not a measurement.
{"series": "Adsorption of C4F8 on the Cl-ended (100) faces of Si and Ge", "what_changes": "the share of Ge", "about": "These values are gathered from the members' own records, and the series may have further members that aren't given here. A pair of members is compared in the methods that have both. The methods disagree on it if two put it in opposite orders, each by more than any stated margin, and it's otherwise too close to tell if one is within that margin. Signs are counted likewise. A percentage is null where the mean size is within the margin. Agreement between methods doesn't show that they're right.", "quantities": [{"quantity": "adsorption energy, in eV", "methods_and_checks": ["Plane-wave PAW DFT, with one adsorbate in a periodic slab's cell. A learned potential proposed the poses, r²SCAN+rVV10 relaxed the best, and the other functionals took its lowest structure, which they relaxed again on metals and left as it was elsewhere, so another form may be lower in them. Each value is for the lowest structure found in which the adsorbate stays whole, counted from the clean slab and the free adsorbate, and is negative for binding. A member that reacted in every start, or in effect in its lowest structure, is missing. Reactions weren't searched for and no barrier was calculated, so a member with no remark on a lower product may be only metastable too. Members can also differ in their cell, as each one's coverage shows, and unlike surfaces in their slab's thickness and in how fully they're ended."], "members": [{"member": "Si(100)-(2×1), with one Cl on each dimer atom", "note": "0.8 per nm²; no bond to the surface; its class is unchecked against measurements", "r²SCAN+rVV10": -0.25, "rev-vdW-DF2": -0.19, "RPBE-D3": -0.14, "HSE06-D3": -0.19, "ωB97M-V": -0.25}, {"member": "Si₀.₅Ge₀.₅(100)-(2×1), with one Cl on each dimer atom", "note": "0.8 per nm²; no bond to the surface; its class is unchecked against measurements", "r²SCAN+rVV10": -0.26, "rev-vdW-DF2": -0.19, "RPBE-D3": -0.13, "HSE06-D3": -0.19, "ωB97M-V": -0.26}, {"member": "Ge(100)-(2×1), with one Cl on each dimer atom", "note": "0.8 per nm²; no bond to the surface; its class is unchecked against measurements", "r²SCAN+rVV10": -0.25, "rev-vdW-DF2": -0.18, "RPBE-D3": -0.13, "HSE06-D3": -0.18, "ωB97M-V": -0.25}], "agreement": {"margin": 0.05, "all methods": {"on_each_member's_sign": {"agree": 3, "disagree": 0}, "on_each_pair's_order": {"agree": 0, "disagree": 0, "too_close_to_tell": 3}}, "rev-vdW-DF2 against r²SCAN+rVV10": {"on_each_member's_sign": {"agree": 3, "disagree": 0}, "on_each_pair's_order": {"agree": 0, "disagree": 0, "too_close_to_tell": 3}, "mean_difference": 0.0667, "mean_absolute_difference_as_percent_of_the_mean_size": 26.3, "mean_absolute_difference_in_changes_between_members_as_percent_of_their_mean_size": null}, "RPBE-D3 against r²SCAN+rVV10": {"on_each_member's_sign": {"agree": 3, "disagree": 0}, "on_each_pair's_order": {"agree": 0, "disagree": 0, "too_close_to_tell": 3}, "mean_difference": 0.12, "mean_absolute_difference_as_percent_of_the_mean_size": 47.4, "mean_absolute_difference_in_changes_between_members_as_percent_of_their_mean_size": null}, "HSE06-D3 against r²SCAN+rVV10": {"on_each_member's_sign": {"agree": 3, "disagree": 0}, "on_each_pair's_order": {"agree": 0, "disagree": 0, "too_close_to_tell": 3}, "mean_difference": 0.0667, "mean_absolute_difference_as_percent_of_the_mean_size": 26.3, "mean_absolute_difference_in_changes_between_members_as_percent_of_their_mean_size": null}, "ωB97M-V against r²SCAN+rVV10": {"on_each_member's_sign": {"agree": 3, "disagree": 0}, "on_each_pair's_order": {"agree": 0, "disagree": 0, "too_close_to_tell": 3}, "mean_difference": 0.0, "mean_absolute_difference_as_percent_of_the_mean_size": 0.0, "mean_absolute_difference_in_changes_between_members_as_percent_of_their_mean_size": null}}}]}